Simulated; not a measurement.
{"material": "P4/mmm TaRu(101) on I4/mmm Ba₂ZrO₄(001)", "family": "metals on semiconductors and insulators", "design": {"substrate": "Ba2ZrO4", "film": "TaRu", "fit": 1}, "method": "One abrupt interface between two stoichiometric slabs in vacuum, at 0 K, with the film strained to the substrate. Indices are on the axes of each space group's standard setting. Each crystal was relaxed beforehand in r²SCAN+rVV10 in VASP. The learned potential PET-MAD ranked its faces and endings, and with D3 chose the arrangement, and but for magnetic metals and some other magnets set the film's thinning and inner displacements and each slab's far face, which DFT holds as they are. r²SCAN+rVV10 in our DFT code (PAW, 480 eV, dipole correction) relaxed up to 6 Å on each side of the interface, and the same atoms of each slab alone, for up to three pairs of endings. The values are those of the pair with the highest work of separation less the cost of its two cuts, which is the potential's less what the bare slabs gain in DFT. Band edges are those of the unstrained bulk crystals in HSE06, plus any spin–orbit shift from r²SCAN in VASP, lined up by the atoms' potentials in each slab's middle, and followed to the interface along any field there.", "check_against_measurements": {"summary": "The barriers were compared with published measurements on 249 pairs, whatever face was measured and with a pair's two barriers related by its measured gap, and were 0.45 eV off for electrons and 0.53 for holes (root mean square), with the largest misses on wide gaps. Their differences between two substrates under one metal beat predicting none, though for electrons only narrowly without the gaps of over 5 eV, but those between two metals on one substrate didn't: they were 0.44 eV off against 0.38, though 70% of those measured at 0.2 eV or more had the right sign. The works were compared with those of 62 pairs, mostly from liquid drops on ceramics or glass and then raised by 28% (the median by which the solid metals' calculated surface energies exceed their liquids' measured surface tensions), and were 0.76 J/m² too high on average, most of all on nitrides, SiC and diamond, and their differences were worse than predicting none (1.04 against 0.54 J/m²). The dipole is unchecked. Where two metals' barriers were calculated to differ by 0.65 eV or more, the measured difference was typically a third of that, so a ranking of metals is the calculation's, and may not hold in real contacts. The 25 electron barriers that were calculated at 0.6 eV or less, with 1.5 eV or more for holes, were 0.5 eV too low on average. About a fifth of the library was added after this comparison: most of its magnets, ordered alloys and semimetals, every crystal of over 24 atoms, and those with Pr, Nd or a noble gas. Eleven electron barriers with those metals, seven of them Cr's, were then 0.77 eV off, or 0.43 without Cr on BN, which was 2.2 eV too low. Three more were stopped unfinished.", "properties": {"electron barrier": {"bar": "missed, with an error in a change of substrate of 0.63 eV, against a bar of 0.40 and 1.31 for predicting no change", "least_change_taken_as_resolved": "0.65 eV"}, "hole barrier": {"bar": "missed, with an error in a change of substrate of 0.80 eV, against a bar of 0.40 and 1.71 for predicting no change", "least_change_taken_as_resolved": "0.8 eV"}}, "failed": {"a barrier's change between two metals on one substrate": "an error of 0.44 eV, against a bar of 0.40 and 0.38 for predicting no change", "work of separation": "an error in a change of 1.04 J/m², against a bar of 0.45 and 0.54 for predicting no change"}}, "known_limit": "Against measurements of liquid metals on crystals with a gap, this method's works of separation did worse than predicting no change. They are those of ideal, clean faces, and can be many times the measured ones, above all on diamond, SiC and nitrides. Our DFT code often warns that a k-mesh, which is shifted off Γ, lacks the crystal's symmetry. For 107 bulk crystals with that warning, the HSE06 gaps were within 0.1 eV of VASP's. Its effect on the slabs is untested.", "warnings": ["Nothing tests how far the two crystals would react in time, or whether this interface could be grown. Other faces, endings or oxygen contents can give very different values."], "caution": "Some of these results are doubtful; see the notes after them.", "substrate": {"formula": "Ba2ZrO4", "space_group": "I4/mmm", "lattice_lengths_A": [4.182, 4.182, 13.431], "face": "(001)", "cells_in_the_ending": 1, "outer_planes_before_relaxing": "BaO, ZrO₂ at 2.1 Å", "on_the_relaxed_bare_face": "each element's outermost atom lies at a depth of 0.0 Å for O, 0.1 Å for Ba and 2.1 Å for Zr", "hse06_gap_eV": 4.61, "r2scan_rvv10_gap_without_spin_orbit_coupling_eV": 3.61, "spin_orbit_coupling_included": true, "bare_ionisation_energy_eV": 4.75, "bare_electron_affinity_eV": 0.14}, "film": {"formula": "TaRu", "space_group": "P4/mmm", "lattice_lengths_A": [3.042, 3.042, 3.378], "face": "(101)", "cells_in_the_ending": 1, "outer_planes_before_relaxing": "TaRu, TaRu at 2.3 Å", "on_the_relaxed_bare_face": "each element's outermost atom lies at a depth of 0.0 Å for Ta and 0.2 Å for Ru", "note": "The lattice lengths are the unstrained crystal's, and the bare levels the strained film's.", "bare_work_function_eV": 4.72}, "fit": "4 cells of TaRu(101) on 3 of Ba₂ZrO₄(001), with [010] along [1-10], in 52.5 Å² and 111 atoms; the film is strained by −2.4% and −2.8% in the plane and +2.9% along its normal", "values": {"electron_barrier_eV": 0.26, "hole_barrier_eV": 4.35, "work_of_separation_J_per_m2": 1.67, "shortest_distance_across_A": 1.97, "interface_dipole_eV": 4.32}, "standard_errors": {}, "definitions": {"electron_barrier_eV": "The substrate's conduction edge less the Fermi level.", "hole_barrier_eV": "The Fermi level less the substrate's valence edge.", "work_of_separation_J_per_m2": "The energy to part the interface into two relaxed slabs, with the film still strained.", "shortest_distance_across_A": "The shortest distance between an atom of the substrate and one of the film.", "interface_dipole_eV": "How far joining raises the film's levels against the substrate's, from where a common vacuum level puts them."}, "search": ["the learned potential PET-MAD, with D3's dispersion, relaxed 32 placings, and has a work of separation of 2.05 J/m² for this one", "Ba₂ZrO₄ ends, before relaxing and in one cell of its face, in BaO, ZrO₂ at 2.1 Å", "TaRu ends, before relaxing and in one cell of its face, in TaRu, TaRu at 2.3 Å"], "other_endings": [], "bonding": "shortest distance across 1.97 Å (Ta–O, the film's atom first); contacts within 1.17 times their covalent radii and 0.7 Å of both atoms' shortest: Ta–O 3.8 per nm² at 1.97 Å, Ta–Ba 3.8 per nm² at 3.20–3.21 Å, Ru–Ba 11.4 per nm² at 3.50–3.86 Å", "structure": {"cell_A": [[4.182, 4.182, 0.0], [-8.363, 4.182, 0.0], [0.0, 0.0, 46.08]], "symbols": "O Ba Zr O O Ba O O Ba Zr O O Ba O O Ba Zr O O Ba O O Ba Zr O O Ba O O Ba Zr O O Ba O O Ba Zr O O Ba O O Ba Zr O O Ba O O Ba Zr O O Ba O O Ba Zr O O Ba O Ta Ru Ta Ru Ta Ru Ta Ru Ta Ru Ta Ru Ta Ru Ta Ru Ta Ru Ta Ru Ta Ru Ta Ru Ta Ru Ta Ru Ta Ru Ta Ru Ta Ru Ta Ru Ta Ru Ta Ru Ta Ru Ta Ru Ta Ru Ta Ru", "substrate_atoms": 63, "positions_from_the_learned_potential_A": [[-4.19, 4.19, 6.91], [-2.09, 6.28, 7.03], [-4.18, 4.18, 8.98], [-2.1, 4.18, 8.98], [-4.19, 6.27, 8.98], [-2.09, 6.27, 10.98], [-4.19, 4.19, 11.13], [-2.09, 6.27, 13.59], [-4.18, 4.18, 13.72], [-2.09, 6.27, 15.71], [-4.18, 6.27, 15.71], [-2.09, 4.18, 15.71], [-4.18, 4.18, 17.69], [-2.09, 6.27, 17.83], [-4.18, 4.18, 20.23], [-2.09, 6.27, 20.42], [-4.18, 4.18, 22.38], [-2.04, 4.16, 22.35], [-4.19, 6.31, 22.35], [-2.08, 6.27, 24.35], [-4.18, 4.17, 24.33], [4.17, 4.19, 6.91], [-6.27, 6.28, 7.03], [-0.0, 0.0, 8.98], [-6.28, 4.18, 8.98], [-0.01, 2.09, 8.98], [2.09, 2.09, 10.98], [-0.01, 0.01, 11.13], [2.09, 2.09, 13.59], [0.0, 0.0, 13.72], [2.09, 2.09, 15.71], [-0.0, 2.09, 15.71], [-6.27, 4.18, 15.71], [0.0, 0.0, 17.69], [2.09, 2.09, 17.83], [-0.15, 0.15, 20.43], [-6.24, 6.24, 20.4], [-0.02, 0.03, 22.43], [-6.31, 4.19, 22.34], [0.01, 2.09, 22.78], [-6.14, 6.15, 24.52], [-3.92, 8.11, 24.87], [-0.01, 4.19, 6.91], [-2.09, 2.09, 7.03], [-0.0, 4.18, 8.98], [2.09, 4.18, 8.98], [-0.01, 6.27, 8.98], [-2.09, 2.09, 10.98], [-0.01, 4.19, 11.13], [-2.09, 2.09, 13.59], [-0.0, 4.18, 13.72], [-2.09, 2.09, 15.71], [0.0, 6.27, 15.71], [2.09, 4.18, 15.71], [-0.0, 4.18, 17.69], [-2.09, 2.09, 17.83], [0.16, 4.02, 20.43], [-2.12, 2.12, 20.4], [0.03, 4.15, 22.43], [2.1, 4.18, 22.78], [0.02, 6.23, 22.34], [-2.21, 2.21, 24.52], [-0.24, 4.43, 24.87], [-0.48, 0.51, 39.17], [1.09, 5.2, 38.9], [-2.05, 2.08, 36.8], [2.67, 3.63, 36.84], [-0.61, 0.63, 34.48], [0.96, 5.33, 34.48], [-2.57, 2.58, 32.18], [2.13, 4.16, 32.05], [-1.0, 1.01, 29.82], [0.53, 5.75, 29.88], [-2.63, 2.64, 27.69], [2.1, 4.18, 27.7], [-1.52, 5.73, 39.17], [-4.13, 6.25, 38.9], [-3.09, 7.3, 36.8], [-2.56, 4.68, 36.84], [-1.65, 5.86, 34.48], [-4.27, 6.38, 34.48], [-3.6, 7.79, 32.22], [-3.1, 5.21, 32.02], [-2.07, 6.27, 29.7], [-4.69, 6.8, 29.88], [-3.79, 7.99, 26.77], [-3.09, 5.26, 27.64], [1.61, 2.6, 39.17], [-1.0, 3.11, 38.9], [0.04, 4.17, 36.8], [0.57, 1.54, 36.84], [1.48, 2.72, 34.48], [-1.13, 3.24, 34.48], [-0.48, 4.68, 32.22], [0.03, 2.07, 32.05], [1.03, 3.17, 29.81], [-1.56, 3.66, 29.88], [-0.37, 4.56, 26.77], [0.01, 2.09, 27.7], [-3.61, 3.64, 39.17], [-6.22, 4.15, 38.9], [-5.18, 5.21, 36.8], [-4.65, 2.59, 36.84], [-3.74, 3.76, 34.48], [-6.36, 4.29, 34.48], [-5.7, 5.71, 32.18], [-5.2, 3.11, 32.02], [-4.17, 4.18, 29.79], [-6.78, 4.7, 29.88], [-5.71, 5.72, 27.69], [-5.25, 3.1, 27.64]], "relaxed_positions_A": [[-4.19, 4.19, 6.91], [-2.09, 6.28, 7.03], [-4.18, 4.18, 8.98], [-2.1, 4.18, 8.98], [-4.19, 6.27, 8.98], [-2.09, 6.27, 10.98], [-4.19, 4.19, 11.13], [-2.09, 6.27, 13.59], [-4.18, 4.18, 13.72], [-2.09, 6.27, 15.71], [-4.18, 6.27, 15.71], [-2.09, 4.18, 15.71], [-4.18, 4.18, 17.69], [-2.09, 6.27, 17.83], [-4.18, 4.18, 20.2], [-2.09, 6.27, 20.46], [-4.18, 4.18, 22.38], [-2.05, 4.17, 22.33], [-4.19, 6.31, 22.33], [-2.08, 6.27, 24.41], [-4.18, 4.18, 24.3], [4.17, 4.19, 6.91], [-6.27, 6.28, 7.03], [-0.0, 0.0, 8.98], [-6.28, 4.18, 8.98], [-0.01, 2.09, 8.98], [2.09, 2.09, 10.98], [-0.01, 0.01, 11.13], [2.09, 2.09, 13.59], [0.0, 0.0, 13.72], [2.09, 2.09, 15.71], [0.0, 2.09, 15.71], [-6.27, 4.18, 15.71], [0.0, 0.0, 17.69], [2.09, 2.09, 17.83], [-0.14, 0.14, 20.41], [-6.26, 6.26, 20.46], [-0.01, 0.01, 22.44], [-6.31, 4.19, 22.32], [0.0, 2.09, 22.71], [-6.16, 6.17, 24.52], [-3.94, 8.13, 24.86], [-0.01, 4.19, 6.91], [-2.09, 2.09, 7.03], [-0.0, 4.18, 8.98], [2.09, 4.18, 8.98], [-0.01, 6.27, 8.98], [-2.09, 2.09, 10.98], [-0.01, 4.19, 11.13], [-2.09, 2.09, 13.59], [0.0, 4.18, 13.72], [-2.09, 2.09, 15.71], [0.0, 6.27, 15.71], [2.09, 4.18, 15.71], [0.0, 4.18, 17.69], [-2.09, 2.09, 17.83], [0.14, 4.04, 20.41], [-2.1, 2.11, 20.46], [0.02, 4.17, 22.44], [2.09, 4.18, 22.71], [0.01, 6.23, 22.32], [-2.2, 2.2, 24.52], [-0.23, 4.42, 24.86], [-0.54, 0.54, 39.14], [1.03, 5.24, 38.88], [-2.11, 2.11, 36.77], [2.6, 3.67, 36.82], [-0.67, 0.66, 34.46], [0.9, 5.37, 34.46], [-2.58, 2.59, 32.15], [2.12, 4.16, 32.03], [-1.01, 1.01, 29.81], [0.51, 5.74, 29.82], [-2.62, 2.63, 27.66], [2.1, 4.17, 27.68], [-1.58, 5.77, 39.14], [-4.19, 6.28, 38.88], [-3.16, 7.34, 36.77], [-2.62, 4.71, 36.82], [-1.71, 5.89, 34.46], [-4.33, 6.41, 34.46], [-3.61, 7.79, 32.18], [-3.11, 5.21, 31.98], [-2.09, 6.27, 29.69], [-4.69, 6.8, 29.82], [-3.8, 7.99, 26.82], [-3.12, 5.24, 27.6], [1.55, 2.63, 39.14], [-1.06, 3.14, 38.88], [-0.02, 4.2, 36.77], [0.51, 1.58, 36.82], [1.42, 2.75, 34.46], [-1.19, 3.28, 34.46], [-0.49, 4.67, 32.18], [0.02, 2.07, 32.03], [1.02, 3.16, 29.82], [-1.55, 3.67, 29.82], [-0.37, 4.56, 26.83], [0.01, 2.09, 27.67], [-3.67, 3.68, 39.14], [-6.28, 4.19, 38.88], [-5.25, 5.25, 36.77], [-4.71, 2.62, 36.82], [-3.8, 3.8, 34.46], [-6.42, 4.32, 34.46], [-5.7, 5.71, 32.16], [-5.21, 3.11, 31.98], [-4.17, 4.18, 29.77], [-6.8, 4.69, 29.83], [-5.72, 5.73, 27.67], [-5.23, 3.11, 27.6]], "largest_force_eV_per_A": 0.036}, "notes_on_the_results": {"warnings": ["The slab of Ba₂ZrO₄ carries a field, by which its levels are put 0.27 eV lower at the interface than in its middle. The values are less sure for that."]}, "run_times": ["structure search with the learned potential PET-MAD and D3 (111 atoms): 195 s on 16 vCPUs (AMD EPYC).", "r²SCAN+rVV10 potentials and edges of a bulk crystal in our DFT code (7 atoms): 8 s on 16 vCPUs (AMD EPYC).", "HSE06 band edges of a bulk crystal in our DFT code (7 atoms): 9 s on 16 vCPUs (AMD EPYC).", "r²SCAN+rVV10 relaxation of a slab in our DFT code, 2 runs (111 atoms): 1,889 to 3,867 s each on 16 vCPUs (Intel Xeon).", "r²SCAN+rVV10 single point of a slab in our DFT code (111 atoms): 3,522 s on 16 vCPUs (Intel Xeon).", "r²SCAN+rVV10 relaxation of a slab in our DFT code, 2 runs (48 to 63 atoms): 57 to 116 s each on 16 vCPUs (AMD EPYC, Intel Xeon).", "r²SCAN+rVV10 single point of a slab in our DFT code, 2 runs (48 to 63 atoms): 58 to 65 s each on 16 vCPUs (AMD EPYC)."]}